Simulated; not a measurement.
{"formula": "Y7Te", "space_group": "Cmcm", "property": "Bader charges", "method": {"name": "r²SCAN, with Bader's analysis of the density", "program": "our DFT code", "known_error": "In our tests on over 100 crystals, our DFT code's and VASP's mean charges of an element differed by 0.01 e in the median, and by about 0.3 e at most, in perchlorates, where our DFT code's match a calculation with all the electrons."}, "notes": ["Sites are numbered by element in the order of the structure's list, and are given only where an element's atoms differ by 0.05 e or more.", "A range is over the atoms of one site, which the magnetic order or its distortion makes unlike.", "A Bader charge is not an oxidation state: in a salt it's usually smaller, and in an alloy it also counts how the atoms share the space.", "Our own script averages the atoms' charges, and gives any maximum of the density on a bond between two like atoms of a non-metal or metalloid to those atoms.", "Electrons between the atoms, as in an electride, count as an atom's unless the density has a maximum there.", "The values leave out spin–orbit coupling."], "caution": "The crystal's structure or ground state is in some doubt; see the notes after the results.", "structure": {"cell": {"a": 3.888, "b": 12.583, "c": 20.792}, "sites": [["Y", "4c", 0, 0.052, 0.25], ["Y", "8f", 0, 0.1408, 0.0144], ["Y", "8f", 0, 0.2584, 0.6479], ["Y", "8f", 0, 0.4757, 0.1111], ["Te", "4c", 0, 0.3457, 0.25]], "relaxed_in": "r²SCAN", "starting_structure": "a guess, made by putting other elements into another crystal's structure, and relaxing or resizing it with learned potentials"}, "values": {"mean_charges_e": {"Y": 0.26, "Te": -1.8}, "charges_of_unlike_sites_e": {"Y1": 0.73, "Y2": 0.26, "Y3": 0.01, "Y4": {"from": 0.23, "to": 0.29}}, "mean_basin_volumes_Å3": {"Y": 30.6, "Te": 39.8}}, "ground_state": {"method": "r²SCAN", "program": "our DFT code", "energy_above_hull_meV_per_atom": 20, "magnetic_order": "ferrimagnetic", "kind_of_order_is_decided_in_this_method": false}, "notes_on_the_results": {"notes": ["The remaining notes are on the crystal's structure and ground state.", "The magnetic order is undecided, since the lowest states are too close to rank with confidence. DFT often gives a metal weak moments that the real one lacks, so this one's may not be real.", "In its magnetic order, a distortion shifts atoms by up to 0.05 Å, which is averaged out in the structure that is given."]}, "run_times": {"this_property": ["Our DFT code, r²SCAN single point with Bader charges, with its SCF unconverged (32 atoms, 162 k-points, spin-polarised): 30 min on 16 vCPUs (AMD EPYC).", "Our DFT code, r²SCAN single point with Bader charges (32 atoms, 162 k-points, spin-polarised): 57 min on 32 vCPUs (Intel Xeon).", "Together these used 38 vCPU-hours."]}}